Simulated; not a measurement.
{"formula": "Fr2BeH4", "space_group": "Pnma", "property": "band gap", "method": {"name": "HSE06, without phonons or spin–orbit coupling, but for the values that name the coupling", "program": "dft", "known_error": "In our tests on crystals other than halides to which it gave 4 to 6 eV, HSE06 missed 14 measured band gaps by 0.4 eV on average, nearly always too narrow, and 28 edges of absorption by as much, either way."}, "notes": ["HSE06's band edges were sought on its k-mesh, at points where the ground state's bands lie at or near their edges, and where its own levels pointed to a narrower gap. So a place that symmetry doesn't fix is usually taken from those bands, and is only rough.", "The change that spin–orbit coupling makes to the gap is from HSE06 made self-consistent with it.", "Coordinates of k are in the reciprocal axes of the conventional cell.", "The remaining notes are on the crystal's structure and ground state.", "Rough estimates, from structures that learned potentials relaxed, put some other structures of this formula higher, and DFT didn't calculate them.", "Nearly all the compounds of Fr from which the hull is built are copies of like elements' compounds, so a missing competing phase is likelier than usual."], "structure": {"cell": {"a": 8.561, "b": 6.206, "c": 10.882}, "sites": [["Fr", "4c", 0.011, 0.25, 0.1803], ["Fr", "4c", 0.3456, 0.25, 0.905], ["Be", "4c", 0.2502, 0.25, 0.5884], ["H", "4c", 0.1948, 0.25, 0.4603], ["H", "4c", 0.4213, 0.25, 0.5957], ["H", "8d", 0.1893, 0.0569, 0.6496]], "relaxed_in": "r²SCAN", "starting_structure": "a guess, made by putting other elements into another crystal's structure, with its cell estimated from like compounds, by learned potentials and a fit to DFT's volumes"}, "values": {"band_gap_eV": 5.06, "gap_type": "indirect", "valence_top_at": "Γ", "conduction_bottom_at": "near k = (0.22, 0, 0)", "least_direct_gap_eV": 5.1, "least_direct_gap_at": "near k = (0.17, 0, 0)", "band_gap_with_spin_orbit_eV": 5.01, "least_direct_gap_with_spin_orbit_eV": 5.05}, "ground_state": {"method": "r²SCAN", "program": "dft", "energy_above_hull_meV_per_atom": 0, "band_gap_eV": 4.52, "band_gap_with_spin_orbit_eV": 4.48, "magnetic_order": "none"}, "notes_on_the_results": {"notes": ["At their nearest, the two edges' k-points lie 0.16 Å⁻¹ apart."]}, "run_times": {"this_property": ["HSE06 single point with band energies, 2 runs (28 atoms): 13 s (8 k-points, bands at 2 k-points) and 19 s (12 k-points, bands at 11 k-points) on 32 vCPUs (Intel Xeon).", "HSE06+SOC single point with band energies (28 atoms, 8 k-points, bands at 2 k-points): 37 min on 32 vCPUs (Intel Xeon).", "Together these used 20 vCPU-hours."]}}